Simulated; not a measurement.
{"series": "Selective deposition: HfCp(NMe₂)₃ [(cyclopentadienyl)tris(dimethylamido)hafnium] on a layer of BuCCH [1-hexyne] on each surface", "what_changes": "the surface", "about": "These values are gathered from the members' own records, and the series may have further members that aren't given here. A pair of members is compared in the methods that have both. The methods disagree on it if two put it in opposite orders, each by more than any stated margin, and it's otherwise too close to tell if one is within that margin. Signs are counted likewise. A percentage is null where the mean size is within the margin. Agreement between methods doesn't show that they're right.", "quantities": [{"quantity": "the whole precursor's adsorption energy on the full layer, in eV", "methods_and_checks": ["Plane-wave PAW DFT on slabs in the DFT code. Learned potentials proposed the structures, r²SCAN+rVV10 converged them, and any other method is a single point on those. Energies have no zero-point terms. Each member has the fastest of its searched reactions, by transition-state theory at 250 °C and 10 Pa, so the sort can change along the series. A product can fall back until its by-product leaves, or until a further step uses it up, which is assumed to take a second. An H atom that splits off an arriving molecule on a metal is assumed not to return. The layer is one packing in a small periodic cell, on an ideal slab, and a missing molecule repeats in every cell. A real layer has a range of gaps, and boundaries and dirt, and can spread aside to make room. A co-reactant can also change it, as by hydrolysing a silane's remaining ligands. So these numbers don't say whether a real film grows. No barrier in a layer has been checked against a measurement. Forty cases on layers were searched again, from another seed and with twice the effort. In r²SCAN+rVV10, 76 bound states moved by 0.06 eV on average (5% of the binding), and three were lower by 0.2 to 0.9 eV. 126 reactions' tops moved by 0.15 eV (13% of their mean distance from the gas's level): 12 were lower by 0.2 to 1.3 eV, and 14 higher by 0.2 to 1.0. So the fastest rate at 250 °C moved over a hundredfold on 17 of 75 faces. Both searches share their potentials and their rules for sites, and can miss the same path. These are calculated steps on ideal slabs, and no forecast of whether or where a film grows, even where the methods agree. A rule that we built on such steps called 22 of 50 published cases of selective deposition rightly (44%), where always saying “no selectivity” gets 25."], "members": [{"member": "bare W(110)", "r²SCAN+rVV10": -0.64, "rev-vdW-DF2": -0.53, "optB88-vdW": -0.84}]}, {"quantity": "the energy of the fastest reaction's top on the full layer, from the reactants, in eV"}, {"quantity": "the whole precursor's adsorption energy on the layer with one molecule missing, in eV", "methods_and_checks": ["Plane-wave PAW DFT on slabs in the DFT code. Learned potentials proposed the structures, r²SCAN+rVV10 converged them, and any other method is a single point on those. Energies have no zero-point terms. Each member has the fastest of its searched reactions, by transition-state theory at 250 °C and 10 Pa, so the sort can change along the series. A product can fall back until its by-product leaves, or until a further step uses it up, which is assumed to take a second. An H atom that splits off an arriving molecule on a metal is assumed not to return. The layer is one packing in a small periodic cell, on an ideal slab, and a missing molecule repeats in every cell. A real layer has a range of gaps, and boundaries and dirt, and can spread aside to make room. A co-reactant can also change it, as by hydrolysing a silane's remaining ligands. So these numbers don't say whether a real film grows. No barrier in a layer has been checked against a measurement. Forty cases on layers were searched again, from another seed and with twice the effort. In r²SCAN+rVV10, 76 bound states moved by 0.06 eV on average (5% of the binding), and three were lower by 0.2 to 0.9 eV. 126 reactions' tops moved by 0.15 eV (13% of their mean distance from the gas's level): 12 were lower by 0.2 to 1.3 eV, and 14 higher by 0.2 to 1.0. So the fastest rate at 250 °C moved over a hundredfold on 17 of 75 faces. Both searches share their potentials and their rules for sites, and can miss the same path. These are calculated steps on ideal slabs, and no forecast of whether or where a film grows, even where the methods agree. A rule that we built on such steps called 22 of 50 published cases of selective deposition rightly (44%), where always saying “no selectivity” gets 25."], "members": [{"member": "bare W(110)", "r²SCAN+rVV10": -0.66, "rev-vdW-DF2": -0.51, "optB88-vdW": -0.82}]}, {"quantity": "the energy of the fastest reaction's top on the layer with one molecule missing, from the reactants, in eV"}]}